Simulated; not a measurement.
{"property": "binding of a point defect to a dislocation", "host": "Ru", "host_structure": "hcp", "dislocation": "prismatic ⟨a⟩ edge dislocation", "burgers_vector": "1/3⟨11-20⟩, 2.69 Å long", "line": "[0001]", "glide_plane": "{1-100}", "defect": "In in place of Ru", "series": ["Substitutes for Ru, and its vacancy, at the prismatic ⟨a⟩ edge dislocation in Ru, by defect", "In in place of Ru at the dislocations of Ru, by dislocation", "Substitutional In at the prismatic ⟨a⟩ edge dislocation in hcp elements, by host"], "definition": "The defect's energy in the perfect crystal less that at its best place found at the core, each over the same cell without it, so that a positive value means attraction. The defect is defined by the atoms added and removed, and may take any shape.", "cell": "A periodic cell of 648 atoms, 8.5 Å long along the line, has two straight dislocations of opposite sign. Each lies 21 Å from the nearest other, and the cell was strained to cancel its mean normal stresses across the line, which leaves shear stresses of up to 0.3 GPa. Like dislocations repeat every 37 Å on a glide plane, which makes a split or spread core narrower than a lone one. One dislocation takes the defect.", "method": "Plane-wave PAW DFT in our DFT code, at 0 K, with no vibrations or spin–orbit coupling. Every run has a cutoff of 330 eV (the middle of its fade, and below the program's default for many elements), with our DFT code's larger frozen core for Ru, and Gaussian smearing of 0.25 eV. PBEsol relaxed the structures, at its own lattice. The values in r²SCAN and RPBE are single points on those, scaled to each one's own volume. Each supercell's energy follows our DFT code's search for lower electronic states, magnetic ones included. The reference is a perfect supercell of 256 atoms with the same length along the line. Forces are under 0.02 eV/Å, with the atoms over 11 Å across the line from the defect held, on a 1×1×2 k-mesh that is shifted by a quarter step. Half-shifted meshes of 2×2×7 and 3×3×7 in the two cells, run from the same moments with no new search, change PBEsol's binding by +0.02 eV, which is added to each method's value. They also decide between places within 0.08 eV.", "search": "At the core the learned potential PET-MAD made 47 relaxations, from unlike sites and from random leaps. DFT relaxed 5 structures: the lowest of those and some sites picked for their strain or bonding. The perfect crystal was searched likewise, with 1 in DFT.", "known_errors": "This kind of calculation narrowly missed its check against measurements. r²SCAN gave 9 of 13 bindings within a factor of 1.5 (median error 18%), while H in Al, N in Fe, O in Ta and Ag in Al were 36 to 70% too weak. Differences between like cases had 13 of 16 signs right, but a median error of 53%, where 50% was allowed. That covers only the hosts Al, Fe, Ni, Cu, Ag, Ta and W. In a test with embedded-atom potentials, this cell bound a vacancy 27% more strongly in Mg and 57% more strongly in Zr than a cell over twice as wide. In 5 DFT repeats, a line at least half as long again changed the binding by 0.015 eV (3%) on average. In 11 random cases, a search twice as wide and from another seed changed none by over 0.03 eV (3%). On nine bindings in Al, Cu, Mo and W, eight of them in smaller cells, r²SCAN in VASP differed by 0.012 eV (2%) on average, and by at most 0.035 eV (9%). On 27 in Al, Nb and Ta it differed by 0.029 eV (4%) on average, and most for Fe, whose moments differed too: by 0.12 eV (14%) in Ta, and by 0.23 eV in Nb, where our DFT code found no binding. In 58 tests of r²SCAN, PBEsol and RPBE on small cells, these settings gave forces within 0.5% of those at 600 eV with the default cores.", "binding_energy_eV": {"PBEsol": 2.09, "r²SCAN": 2.09, "RPBE": 2.0}, "agreement": "All find attraction. They span 0.09 eV, or 4% of their mean size.", "by_place": {"about": "PBEsol's binding at each unlike place that it relaxed, on the relaxations' mesh, plus the finer meshes' change of the best place's binding. So the other rows can be 0.1 eV off.", "columns": ["x from the core's middle (Å)", "y", "the clean site's volume (% over the crystal's)", "nearest atoms", "binding (eV)"], "rows": [[-0.9, 1.3, 21.2, "12 Ru at 2.68–3.32 Å", 2.09], [2.0, 1.3, 13.3, "12 Ru at 2.68–3.25 Å", 1.73], [0.6, 2.0, 11.1, "11 Ru at 2.56–3.19 Å", 1.56], [16.1, 0.2, 0.0, "12 Ru at 2.71–2.76 Å", 0.0, "between the dislocations"], [0.5, -3.7, -5.0, "12 Ru at 2.62–2.74 Å", -0.41]]}, "structures_in_PBEsol": {"about": "Of the main states. Atoms are given in Å from the guest, with z along the line, and at the core y normal to {1-100}. The crystal's nearest neighbours are 2.66 Å apart. A Löwdin charge depends on its basis, and suits only a comparison of the two places.", "clean_core": {"atoms_unlike_the_crystal's_by_common_neighbour_analysis_in_4.25_ang_of_line": {"bcc": 1, "other": 9}}, "at_the_core": {"ang_from_the_core's_middle": 1.6, "side": "away from the extra half-plane (stretched)", "clean_site's_Voronoi_volume_percent_over_the_crystal's": 21.2, "nearest_atoms": "12 Ru at 2.68–3.32 Å", "ang_off_its_site": 0.21, "host_atoms_that_moved_over_0.3_bonds": 0, "Lowdin_charge_e": -0.67, "moment_added_to_the_cell_muB": 0.0, "atoms": ["In 0.00 0.00 0.00", "Ru 0.10 -2.68 0.00", "Ru -1.65 2.16 0.00", "Ru 1.75 2.11 0.00", "Ru -1.81 0.63 -2.16", "Ru -1.82 0.63 2.16", "Ru 1.88 0.58 2.16", "Ru 1.88 0.58 -2.16", "Ru -1.11 -1.75 2.17", "Ru -1.11 -1.75 -2.18", "Ru 1.33 -1.71 -2.15", "Ru 1.33 -1.71 2.15", "Ru -3.32 -0.10 0.00", "Ru 0.06 2.68 -2.12", "Ru 0.05 2.68 2.12", "Ru 3.46 -0.15 0.00", "Ru -2.41 -2.54 0.00", "Ru 2.60 -2.58 0.00"]}, "in_the_perfect_crystal": {"nearest_atoms": "12 Ru at 2.70–2.76 Å", "ang_off_its_site": 0.0, "host_atoms_that_moved_over_0.3_bonds": 0, "Lowdin_charge_e": -0.68, "moment_added_to_the_cell_muB": 0.0, "atoms": ["In 0.00 0.00 0.00", "Ru -1.38 -0.79 -2.19", "Ru -1.37 -0.79 2.19", "Ru 1.38 -0.79 2.19", "Ru 0.00 1.59 2.19", "Ru 1.38 -0.79 -2.19", "Ru 0.00 1.59 -2.19", "Ru 2.75 0.00 0.00", "Ru 1.37 -2.39 0.00", "Ru 1.38 2.38 0.00", "Ru -1.38 2.38 0.00", "Ru -1.37 -2.39 0.00", "Ru -2.76 0.00 0.00", "Ru 0.00 -3.11 2.13", "Ru 0.00 -3.11 -2.13", "Ru -2.69 1.56 -2.13", "Ru -2.69 1.56 2.13", "Ru 2.69 1.56 -2.13", "Ru 2.69 1.56 2.13"]}}, "run_times": ["PBEsol relaxation of the host alone in the dipole's cell, with a search for lower electronic states, in our DFT code (648 atoms): 195 s on one H200.", "a search of a defect's sites and shapes, with the learned potential PET-MAD, 2 runs (256 to 648 atoms): 122 to 330 s each on 16 vCPUs (AMD EPYC).", "PBEsol relaxation of the defect in the dipole's cell, with a search for lower electronic states, in our DFT code, 2 runs (648 atoms): 155 to 173 s each on one H100.", "PBEsol relaxation of the defect in the dipole's cell, with a search for lower electronic states, in our DFT code, 3 runs (648 atoms): 149 to 151 s each on one H200.", "PBEsol single point of the host alone in the dipole's cell, on a finer mesh, in our DFT code (648 atoms): 81 s on one H200.", "PBEsol single point of the defect in the dipole's cell, on a finer mesh, in our DFT code (648 atoms): 94 s on one H100.", "r²SCAN single point of the defect in the dipole's cell, with a search for lower electronic states, in our DFT code (648 atoms): 296 s on one H100.", "r²SCAN single point of the host alone in the dipole's cell, with a search for lower electronic states, in our DFT code (648 atoms): 259 s on one H200.", "RPBE single point of the defect in the dipole's cell, with a search for lower electronic states, in our DFT code (648 atoms): 142 s on one H200.", "RPBE single point of the host alone in the dipole's cell, with a search for lower electronic states, in our DFT code (648 atoms): 136 s on one H200.", "PBEsol relaxation of the host alone in the perfect supercell, with a search for lower electronic states, in our DFT code (256 atoms): 602 s on 16 vCPUs (AMD EPYC).", "PBEsol relaxation of the defect in the perfect supercell, with a search for lower electronic states, in our DFT code (256 atoms): 854 s on 16 vCPUs (AMD EPYC).", "PBEsol single point of the host alone in the perfect supercell, on a finer mesh, in our DFT code (256 atoms): 25 s on one H200.", "PBEsol single point of the defect in the perfect supercell, on a finer mesh, in our DFT code (256 atoms): 27 s on one H200.", "r²SCAN single point of the defect in the perfect supercell, with a search for lower electronic states, in our DFT code (256 atoms): 1,629 s on 16 vCPUs (AMD EPYC).", "r²SCAN single point of the host alone in the perfect supercell, with a search for lower electronic states, in our DFT code (256 atoms): 907 s on 16 vCPUs (AMD EPYC).", "RPBE single point of the defect in the perfect supercell, with a search for lower electronic states, in our DFT code (256 atoms): 972 s on 16 vCPUs (AMD EPYC).", "RPBE single point of the host alone in the perfect supercell, with a search for lower electronic states, in our DFT code (256 atoms): 582 s on 16 vCPUs (AMD EPYC)."]}